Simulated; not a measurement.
{"property": "segregation of a dopant, solute or vacancy to a planar fault", "host": "RuAl", "host_structure": "B2", "fault": "top of the slip by [0 0 1] on (1 1 0)", "guest": "Al on a site of Ru", "series": ["Guests on sites of Ru at the top of the slip by [0 0 1] on (1 1 0) in B2 RuAl"], "definition": "A segregation energy is that of the cell with the guest at a site, less that with it at the reference, 9.5 Å from the fault's middle. A negative one means that the fault binds the guest. The crystal has slipped by 0.50 of the vector, where its energy is highest, so a negative one lowers the barrier to slip.", "method": "r²SCAN, with plane waves and PAW, in a fixed periodic cell of 120 sites, in which the faults lie 21 Å apart and the guest 8.4 Å from its images. The learned potential PET-MAD, which knows no charge, relaxed 15 starts, with the guest or its neighbours pushed off each site. r²SCAN relaxed every atom, from each ideal site, keeping each start's symmetry, with each atomic plane's centre held sideways. The plane waves faded out smoothly about a cutoff of 450 eV, with Gaussian smearing of 0.2 eV, and energies are taken to zero width. It was relaxed on 3×3×1 k-points, and its energy is on 9×8×3. The DFT code's search for lower electronic states ran on each final structure, on the coarser mesh, and included magnetic ones. PBEsol and RPBE repeated the main sites as single points on r²SCAN's structures, at 360 and 360 eV. The structures were scaled by 0.998 for PBEsol and 1.013 for RPBE, which brings the pure host to that functional's own volume. There is no spin–orbit coupling, and no vibration or temperature. Neighbours are listed out to 3.15 Å, or to 1.22 times the nearest one's distance if that is more.", "known_errors": "These segregation energies haven't been checked against measurements. Wider or longer cells, or denser k-meshes, moved the energies of ten substitutional solutes in nonmagnetic elemental metals by 0.005 eV (5%) on average, and at most by 0.02. Larger cells weren't tried in compounds. A search with three times the starts and no symmetry changed one of 13 cases drawn at random, none of them an interstitial, by over 0.01 eV. That was Ni in TiN, by 0.06, which can leave its site in several directions. A metal's expansion is an estimate, corrected by the finer mesh's stress and a guessed stiffness, and can differ by 0.05 Å from its relaxed structure's.", "doubts": ["Some of these results are doubtful; see the notes after them."], "segregation_energy_on_the_site_nearest_the_fault's_middle_eV": {"r2SCAN": 0.345, "PBEsol": 0.056, "RPBE": 0.122}, "agreement": "The methods agree on the sign. They span 0.289, or 166% of their mean size.", "lowest_site_near_the_fault": {"height_ang": -5.26, "segregation_energy_eV": {"r2SCAN": -0.019, "PBEsol": -0.017, "RPBE": -0.012}}, "sites": [{"height_ang": -0.91, "segregation_energy_eV": {"r2SCAN": 0.345, "PBEsol": 0.056, "RPBE": 0.122}, "r2SCAN": {"without_the_guest": {"neighbours_ang": "1 Al at 2.441, 4 Al at 2.602, 2 Al at 2.675, 2 Ru at 2.983, 2 Ru at 3.102", "bader_charge_e": -1.7, "moment_muB": 0.39}, "neighbours_ang": "1 Al at 2.641, 1 Al at 2.674, 1 Al at 2.679, 2 Al at 2.706, 2 Al at 2.711, 1 Ru at 2.823, 1 Ru at 2.834, 2 Ru at 2.900", "move_off_the_site_ang": 0.18, "bader_charge_e": 0.95, "moment_muB": -0.0, "segregation_on_the_coarser_mesh_eV": 0.418}}, {"height_ang": -3.19, "segregation_energy_eV": {"r2SCAN": 0.469, "PBEsol": 0.325, "RPBE": 0.337}, "r2SCAN": {"without_the_guest": {"neighbours_ang": "2 Al at 2.470, 6 Al at 2.583, 2 Ru at 2.954, 2 Ru at 2.983, 2 Ru at 3.102", "bader_charge_e": -2.39, "moment_muB": 0.03}, "neighbours_ang": "1 Al at 2.644, 2 Al at 2.653, 1 Al at 2.659, 2 Al at 2.694, 2 Al at 2.700, 2 Ru at 2.731, 2 Ru at 2.893, 2 Ru at 3.158", "move_off_the_site_ang": 0.15, "bader_charge_e": 1.11, "moment_muB": -0.0, "segregation_on_the_coarser_mesh_eV": 0.486}}, {"height_ang": -5.26, "segregation_energy_eV": {"r2SCAN": -0.019, "PBEsol": -0.017, "RPBE": -0.012}, "r2SCAN": {"without_the_guest": {"neighbours_ang": "6 Al at 2.585, 2 Al at 2.595, 2 Ru at 2.954, 2 Ru at 2.983, 2 Ru at 3.007", "bader_charge_e": -2.11, "moment_muB": -0.01}, "neighbours_ang": "2 Al at 2.719, 3 Al at 2.724, 1 Al at 2.729, 2 Al at 2.748, 2 Ru at 2.820, 1 Ru at 2.861, 1 Ru at 2.867, 2 Ru at 2.935", "move_off_the_site_ang": 0.03, "bader_charge_e": 0.91, "moment_muB": 0.0, "segregation_on_the_coarser_mesh_eV": -0.028}}, {"height_ang": -7.4, "segregation_energy_eV": {"r2SCAN": 0.003}, "r2SCAN": {"without_the_guest": {"neighbours_ang": "4 Al at 2.580, 4 Al at 2.584, 2 Ru at 2.969, 2 Ru at 2.983, 2 Ru at 3.007", "bader_charge_e": -2.14, "moment_muB": -0.01}, "neighbours_ang": "2 Al at 2.709, 4 Al at 2.720, 2 Al at 2.729, 3 Ru at 2.855, 1 Ru at 2.861, 2 Ru at 2.925", "move_off_the_site_ang": 0.02, "bader_charge_e": 0.79, "moment_muB": 0.0, "segregation_on_the_coarser_mesh_eV": -0.044}}, {"height_ang": -9.49, "role": "the reference", "stands_at_eV": 0.0, "r2SCAN": {"without_the_guest": {"neighbours_ang": "6 Al at 2.583, 2 Al at 2.592, 2 Ru at 2.969, 2 Ru at 2.983, 2 Ru at 2.992", "bader_charge_e": -2.1, "moment_muB": 0.01}, "neighbours_ang": "4 Al at 2.715, 3 Al at 2.723, 1 Al at 2.726, 3 Ru at 2.857, 1 Ru at 2.869, 2 Ru at 2.908", "move_off_the_site_ang": 0.01, "bader_charge_e": 0.84, "moment_muB": 0.0}}], "clean_fault_r2SCAN": {"energy_mJ_per_m2": 1130, "expansion_along_the_normal_ang": 0.31, "volume_for_each_site_ang3": 13.47}, "perfect_crystal_r2SCAN": {"space_group": "Pm-3m (221)", "unstrained_cell_to_which_the_indices_refer": {"a_ang": 2.983, "b_ang": 2.983, "c_ang": 2.983, "alpha": 90.0, "beta": 90.0, "gamma": 90.0}, "bulk_modulus_at_fixed_shape_and_sites_GPa": 220}, "structures_r2SCAN": {"about": "The atoms are those nearest the guest, in Å from it, with z along the fault's normal.", "cell_ang": [[0.0, 8.438, 0.0], [-8.95, 0.0, 0.0], [-1.492, 0.0, 21.407]], "at_a_height_of_-0.91_ang": ["Al 0.000 0.000 0.000", "Al -0.010 0.000 2.641", "Al 1.566 0.000 -2.167", "Al -1.576 0.000 -2.166", "Al 1.549 -2.216 -0.110", "Al 1.549 2.216 -0.110", "Al -1.560 -2.214 -0.112", "Al -1.560 2.214 -0.112", "Ru 2.818 0.000 0.172", "Ru -2.829 0.000 0.173", "Ru -0.004 -2.062 -2.039", "Ru -0.004 2.062 -2.039", "Ru 1.522 -2.110 2.341", "Ru 1.522 2.110 2.341", "Ru -1.530 -2.111 2.339", "Ru -1.530 2.111 2.339", "Al 3.002 0.000 2.612", "Al -3.010 0.000 2.613", "Ru -0.005 0.000 -4.174", "Ru 2.978 -2.109 -2.096", "Ru 2.978 2.109 -2.096", "Ru -2.987 -2.111 -2.098", "Ru -2.987 2.111 -2.098", "Ru -0.008 4.219 0.189"], "at_the_reference": ["Al 0.000 0.000 0.000", "Al -1.559 -2.221 -0.030", "Al -1.559 2.221 -0.030", "Al 1.566 -2.219 -0.031", "Al 1.566 2.219 -0.031", "Al -1.557 0.000 -2.231", "Al -1.564 0.000 2.230", "Al 1.564 0.000 -2.231", "Al 1.572 0.000 2.227", "Ru 0.004 -2.032 2.008", "Ru 0.004 2.032 2.008", "Ru -2.858 0.000 -0.011", "Ru 2.869 0.000 -0.012", "Ru 0.004 -2.044 -2.068", "Ru 0.004 2.044 -2.068", "Ru -2.983 -2.110 2.079", "Ru -2.983 2.110 2.079", "Ru 2.990 -2.110 2.077", "Ru 2.990 2.110 2.077", "Ru 0.005 4.219 -0.013", "Ru 0.005 0.000 4.228", "Ru -2.982 -2.109 -2.139", "Ru -2.982 2.109 -2.139", "Ru 0.004 0.000 -4.233", "Ru 2.990 -2.109 -2.140", "Ru 2.990 2.109 -2.140"]}, "notes_on_the_results": {"doubts": ["r²SCAN gave the host's atoms moments of up to 0.39 μB, though it isn't a magnet, and magnetised the fault even without a guest. It tends to overstate metals' magnetism.", "This is the straight path's top. Without a guest, a path that relaxes sideways is 9% lower in r²SCAN."]}, "run_times": ["r²SCAN relaxation of the perfect crystal, in the DFT code (2 atoms): 15 s on 8 vCPUs (AMD EPYC).", "r²SCAN single points of the perfect crystal, in the DFT code (20 atoms): 61 s on 8 vCPUs (AMD EPYC).", "r²SCAN relaxations and single points along a slip, in the DFT code (20 atoms): 681 s on 16 vCPUs (AMD EPYC).", "a search of a guest's sites and forms on the learned potential PET-MAD (120 atoms): 47 s on 16 vCPUs (AMD EPYC).", "r²SCAN runs of the wide cell without a guest, in the DFT code, 2 runs (120 atoms): 243 to 501 s each on 16 vCPUs (Intel Xeon, Intel Xeon 6975P-C).", "r²SCAN relaxation and single point of a guest at one site, in the DFT code, 5 runs (120 atoms): 1,562 to 6,278 s each on 32 vCPUs (AMD EPYC, AMD EPYC 9755, Intel Xeon).", "PBEsol search for the perfect crystal's volume, in the DFT code (2 atoms): 6 s on 8 vCPUs (AMD EPYC).", "PBEsol single points on r²SCAN's structures, in the DFT code, 4 runs (120 atoms): 837 to 1,577 s each on 16 vCPUs (AMD EPYC 9755, Intel Xeon 6975P-C, Intel Xeon Platinum 8124M).", "RPBE search for the perfect crystal's volume, in the DFT code (2 atoms): 9 s on 8 vCPUs (AMD EPYC).", "RPBE single points on r²SCAN's structures, in the DFT code, 4 runs (120 atoms): 26 to 29 s each on one H100."]}